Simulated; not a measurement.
{"formula": "Gd4GeO8", "space_group": "Pnma", "property": "altermagnetism and spin splitting", "method": {"name": "r²SCAN", "program": "dft", "known_error": "Its classing of a given order agreed with a second analysis for all 137 antiferromagnets in our tests, so it is as sure as the calculated order and structure."}, "notes": ["These values belong to the calculated collinear order, which may well not be the real one, and another order would have others.", "The remaining notes are on the crystal's structure and ground state.", "The gap in r²SCAN is typically 20 to 30% too narrow, by our tests.", "r²SCAN can choose the wrong magnetic order, or give one to a crystal that really has none."], "caution": "The crystal's structure or ground state is in some doubt; see the notes after the results.", "structure": {"cell": {"a": 18.364, "b": 7.23, "c": 5.525}, "sites": [["Gd", "4c", 0.0191, 0.25, 0.0235], ["Gd", "4c", 0.216, 0.25, 0.0287], ["Gd", "8d", 0.0986, 0.0059, 0.5285], ["Ge", "4c", 0.3191, 0.25, 0.4909], ["O", "4c", 0.1206, 0.25, 0.274], ["O", "4c", 0.122, 0.25, 0.774], ["O", "4c", 0.3358, 0.25, 0.807], ["O", "4c", 0.3993, 0.25, 0.3126], ["O", "8d", 0.0086, 0.5241, 0.259], ["O", "8d", 0.2277, 0.5578, 0.8722]], "relaxed_in": "r²SCAN", "starting_structure": "a guess, made by putting other elements into another crystal's structure, and relaxing or resizing it with learned potentials"}, "values": {"is_altermagnet": false, "largest_spin_moment_within_a_sphere_μB": 6.86, "best_other_order_less_best_altermagnet_meV_per_magnetic_atom": -0.6}, "ground_state": {"method": "r²SCAN", "program": "dft", "energy_above_hull_meV_per_atom": 0, "magnetic_order": "antiferromagnetic", "kind_of_order_is_decided_in_this_method": false}, "notes_on_the_results": {"notes": ["In the calculated order, spins are opposed in all of the Gd3–Gd3 pairs at 3.53 Å and in half of the Gd1–Gd3 pairs at 3.57 Å. An element's sites are numbered as they come in the structure. The real crystal's pattern can be another.", "It isn't an altermagnet, since an inversion takes one spin's atoms to the other's, which makes the two spins' bands the same at every k-point. Of the orders that were searched, the best altermagnet lies 0.6 meV per Gd higher. That compares the best order of each sort on the structure and k-points of the search's rougher runs, and so leaves out what each gains by relaxing.", "The remaining notes are on the crystal's structure and ground state.", "The magnetic order is undecided, since the lowest states are too close to rank with confidence."]}}